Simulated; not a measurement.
{"series": "Wet etching by HF with H₃O⁺, with 3 further water molecules: SiF₃ bound to a glass's dopant through O", "what_changes": "the group that leaves", "about": "These values are gathered from the members' own records, and the series may have further members that aren't given here. A pair of members is compared in the methods that have both. The methods disagree on it if two put it in opposite orders, each by more than any stated margin, and it's otherwise too close to tell if one is within that margin. Signs are counted likewise. A percentage is null where the mean size is within the margin. Agreement between methods doesn't show that they're right.", "quantities": [{"quantity": "the free-energy barrier at 25 °C, in kJ/mol, as the largest rise from the separate reactants, their complex or an intermediate", "methods_and_checks": ["Each cluster is a free molecule, whose name gives the bond that breaks after a dash, or as atoms 1 and 2 of its SMILES, and one step's rate isn't a film's etch rate. The functionals' values are def2-TZVPD single points by PySCF 2.15.1, in SMD water unless another continuum is named, on B3LYP-D4's structures, which a learned potential proposed, and with B3LYP-D4's vibrations. Any CCSD(T) is Psi4 1.11's DLPNO, with MP2's correction to the basis limit and ωB97M-V's solvation. The separate reactants are the cluster alone, and the etchant with its waters, each at 1 mol/L but for water, which is pure. Every method's barrier is along the path whose top is the lowest found by ωB97M-V, though it may start from a minimum beside that path, and every method's highest free energy is on that same path, which needn't be the lowest by the other methods. These calculations missed their check against measurements. ωB97M-V's barriers are 13 kJ/mol (17%) off on average for molecules in water, and order 49 of 53 clearly different pairs rightly, but its differences are about as far off as the measured ones are large. Against films' etch rates it's 27 kJ/mol (30%) off for Si, Ge and their compounds, and 44 (54%) too low for metals' oxides. It orders only 24 of 35 clear pairs of films rightly, and wrongly makes nitride faster than silica in dilute HF, and Ge slower than Si in H₂O₂.", "The etchant's parts start together, and the cost of bringing them together from a dilute bath is left out."], "members": [{"member": "SiF₃–OSi(OH)₃", "note": "Associative. Its zero leaves out the coming together of HF and H₃O⁺ from a dilute bath, whose free energy is +21 kJ/mol by ωB97M-V at 1 mol/L, from three waters round each.", "ωB97M-V": 38.9, "PBE0-D3(BJ)": 47.1, "r²SCAN-D4": 39.4, "LC-ωPBE-D3(BJ)": 44.4, "CCSD(T)": 50.3, "ωB97M-V in C-PCM": 57.9}, {"member": "SiF₃–OB(OH)₂", "note": "Associative. Its zero leaves out the coming together of HF and H₃O⁺ from a dilute bath, whose free energy is +21 kJ/mol by ωB97M-V at 1 mol/L, from three waters round each. Its record lists a doubt.", "ωB97M-V": 45.2, "PBE0-D3(BJ)": 50.7, "r²SCAN-D4": 42.2, "LC-ωPBE-D3(BJ)": 52.7, "ωB97M-V in C-PCM": 68.1}, {"member": "SiF₃–OB(OH)₃⁻", "note": "Associative. Its zero leaves out the coming together of HF and H₃O⁺ from a dilute bath, whose free energy is +21 kJ/mol by ωB97M-V at 1 mol/L, from three waters round each.", "ωB97M-V": 25.6, "PBE0-D3(BJ)": 32.5, "r²SCAN-D4": 29.5, "LC-ωPBE-D3(BJ)": 31.3, "ωB97M-V in C-PCM": 28.1}, {"member": "SiF₃–OPO(OH)₂", "note": "Associative. Its zero leaves out the coming together of HF and H₃O⁺ from a dilute bath, whose free energy is +21 kJ/mol by ωB97M-V at 1 mol/L, from three waters round each.", "ωB97M-V": 28.4, "PBE0-D3(BJ)": 26.2, "r²SCAN-D4": 23.6, "LC-ωPBE-D3(BJ)": 26.4, "ωB97M-V in C-PCM": 29.5}, {"member": "SiF₃–OAs(OH)₂", "note": "Associative. Its zero leaves out the coming together of HF and H₃O⁺ from a dilute bath, whose free energy is +21 kJ/mol by ωB97M-V at 1 mol/L, from three waters round each.", "ωB97M-V": 33.1, "PBE0-D3(BJ)": 33.3, "r²SCAN-D4": 27.9, "LC-ωPBE-D3(BJ)": 36.6, "ωB97M-V in C-PCM": 42.5}, {"member": "SiF₃–OGe(OH)₃", "note": "Associative. Its zero leaves out the coming together of HF and H₃O⁺ from a dilute bath, whose free energy is +21 kJ/mol by ωB97M-V at 1 mol/L, from three waters round each.", "ωB97M-V": 37.9, "PBE0-D3(BJ)": 39.8, "r²SCAN-D4": 33.3, "LC-ωPBE-D3(BJ)": 42.4, "ωB97M-V in C-PCM": 59.6}, {"member": "SiF₃–OSO₂OH", "note": "Associative. Its zero leaves out the coming together of HF and H₃O⁺ from a dilute bath, whose free energy is +21 kJ/mol by ωB97M-V at 1 mol/L, from three waters round each.", "ωB97M-V": 16.4, "PBE0-D3(BJ)": 22.2, "r²SCAN-D4": 17.4, "LC-ωPBE-D3(BJ)": 20.1, "ωB97M-V in C-PCM": 49.6}], "agreement": {"margin": 4.0, "all methods": {"on_each_member's_sign": {"agree": 7, "disagree": 0}, "on_each_pair's_order": {"agree": 13, "disagree": 3, "too_close_to_tell": 5}}, "PBE0-D3(BJ) against ωB97M-V": {"on_each_member's_sign": {"agree": 7, "disagree": 0}, "on_each_pair's_order": {"agree": 16, "disagree": 0, "too_close_to_tell": 5}, "mean_difference": 3.76, "mean_absolute_difference_as_percent_of_the_mean_size": 13.6, "mean_absolute_difference_in_changes_between_members_as_percent_of_their_mean_size": 39.6}, "r²SCAN-D4 against ωB97M-V": {"on_each_member's_sign": {"agree": 7, "disagree": 0}, "on_each_pair's_order": {"agree": 16, "disagree": 0, "too_close_to_tell": 5}, "mean_difference": -1.74, "mean_absolute_difference_as_percent_of_the_mean_size": 10.2, "mean_absolute_difference_in_changes_between_members_as_percent_of_their_mean_size": 35.9}, "LC-ωPBE-D3(BJ) against ωB97M-V": {"on_each_member's_sign": {"agree": 7, "disagree": 0}, "on_each_pair's_order": {"agree": 19, "disagree": 0, "too_close_to_tell": 2}, "mean_difference": 4.06, "mean_absolute_difference_as_percent_of_the_mean_size": 14.4, "mean_absolute_difference_in_changes_between_members_as_percent_of_their_mean_size": 28.3}, "ωB97M-V in C-PCM against ωB97M-V": {"on_each_member's_sign": {"agree": 7, "disagree": 0}, "on_each_pair's_order": {"agree": 16, "disagree": 3, "too_close_to_tell": 2}, "mean_difference": 15.7, "mean_absolute_difference_as_percent_of_the_mean_size": 48.7, "mean_absolute_difference_in_changes_between_members_as_percent_of_their_mean_size": 122.0}}}, {"quantity": "the path's highest free energy above the separate reactants at 25 °C, in kJ/mol", "methods_and_checks": ["Each cluster is a free molecule, whose name gives the bond that breaks after a dash, or as atoms 1 and 2 of its SMILES, and one step's rate isn't a film's etch rate. The functionals' values are def2-TZVPD single points by PySCF 2.15.1, in SMD water unless another continuum is named, on B3LYP-D4's structures, which a learned potential proposed, and with B3LYP-D4's vibrations. Any CCSD(T) is Psi4 1.11's DLPNO, with MP2's correction to the basis limit and ωB97M-V's solvation. The separate reactants are the cluster alone, and the etchant with its waters, each at 1 mol/L but for water, which is pure. Every method's barrier is along the path whose top is the lowest found by ωB97M-V, though it may start from a minimum beside that path, and every method's highest free energy is on that same path, which needn't be the lowest by the other methods. These calculations missed their check against measurements. ωB97M-V's barriers are 13 kJ/mol (17%) off on average for molecules in water, and order 49 of 53 clearly different pairs rightly, but its differences are about as far off as the measured ones are large. Against films' etch rates it's 27 kJ/mol (30%) off for Si, Ge and their compounds, and 44 (54%) too low for metals' oxides. It orders only 24 of 35 clear pairs of films rightly, and wrongly makes nitride faster than silica in dilute HF, and Ge slower than Si in H₂O₂.", "The etchant's parts start together, and the cost of bringing them together from a dilute bath is left out."], "members": [{"member": "SiF₃–OSi(OH)₃", "ωB97M-V": 38.9, "PBE0-D3(BJ)": 47.1, "r²SCAN-D4": 39.4, "LC-ωPBE-D3(BJ)": 44.4, "CCSD(T)": 50.3, "ωB97M-V in C-PCM": 57.9}, {"member": "SiF₃–OB(OH)₂", "ωB97M-V": 45.2, "PBE0-D3(BJ)": 50.7, "r²SCAN-D4": 42.2, "LC-ωPBE-D3(BJ)": 52.7, "ωB97M-V in C-PCM": 68.1}, {"member": "SiF₃–OB(OH)₃⁻", "ωB97M-V": -1.2, "PBE0-D3(BJ)": 1.4, "r²SCAN-D4": -5.5, "LC-ωPBE-D3(BJ)": 6.1, "ωB97M-V in C-PCM": -15.9}, {"member": "SiF₃–OPO(OH)₂", "ωB97M-V": 19.3, "PBE0-D3(BJ)": 18.6, "r²SCAN-D4": 11.7, "LC-ωPBE-D3(BJ)": 22.8, "ωB97M-V in C-PCM": 29.5}, {"member": "SiF₃–OAs(OH)₂", "ωB97M-V": 33.1, "PBE0-D3(BJ)": 33.3, "r²SCAN-D4": 27.9, "LC-ωPBE-D3(BJ)": 36.6, "ωB97M-V in C-PCM": 42.5}, {"member": "SiF₃–OGe(OH)₃", "ωB97M-V": 37.9, "PBE0-D3(BJ)": 39.8, "r²SCAN-D4": 33.3, "LC-ωPBE-D3(BJ)": 42.4, "ωB97M-V in C-PCM": 59.6}, {"member": "SiF₃–OSO₂OH", "ωB97M-V": 11.0, "PBE0-D3(BJ)": 13.1, "r²SCAN-D4": 7.3, "LC-ωPBE-D3(BJ)": 14.7, "ωB97M-V in C-PCM": 49.6}], "agreement": {"margin": 4.0, "all methods": {"on_each_member's_sign": {"agree": 6, "disagree": 1}, "on_each_pair's_order": {"agree": 17, "disagree": 2, "too_close_to_tell": 2}}, "PBE0-D3(BJ) against ωB97M-V": {"on_each_member's_sign": {"agree": 6, "disagree": 0, "too_close_to_tell": 1}, "on_each_pair's_order": {"agree": 19, "disagree": 0, "too_close_to_tell": 2}, "mean_difference": 2.83, "mean_absolute_difference_as_percent_of_the_mean_size": 11.4, "mean_absolute_difference_in_changes_between_members_as_percent_of_their_mean_size": 17.8}, "r²SCAN-D4 against ωB97M-V": {"on_each_member's_sign": {"agree": 6, "disagree": 0, "too_close_to_tell": 1}, "on_each_pair's_order": {"agree": 19, "disagree": 0, "too_close_to_tell": 2}, "mean_difference": -3.99, "mean_absolute_difference_as_percent_of_the_mean_size": 15.5, "mean_absolute_difference_in_changes_between_members_as_percent_of_their_mean_size": 13.9}, "LC-ωPBE-D3(BJ) against ωB97M-V": {"on_each_member's_sign": {"agree": 6, "disagree": 0, "too_close_to_tell": 1}, "on_each_pair's_order": {"agree": 20, "disagree": 0, "too_close_to_tell": 1}, "mean_difference": 5.07, "mean_absolute_difference_as_percent_of_the_mean_size": 19.0, "mean_absolute_difference_in_changes_between_members_as_percent_of_their_mean_size": 10.0}, "ωB97M-V in C-PCM against ωB97M-V": {"on_each_member's_sign": {"agree": 6, "disagree": 0, "too_close_to_tell": 1}, "on_each_pair's_order": {"agree": 18, "disagree": 2, "too_close_to_tell": 1}, "mean_difference": 15.3, "mean_absolute_difference_as_percent_of_the_mean_size": 73.2, "mean_absolute_difference_in_changes_between_members_as_percent_of_their_mean_size": 92.9}}}]}